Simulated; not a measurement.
{"series": "Competing phases: perovskite CaTiO₃ with 2 M for Ca and 2 Al for Ti in 8 formula units, with its cations in a quasi-random order, stress-free", "what_changes": "M", "about": "These values are gathered from the members' own records, and the series may have further members that aren't given here. A pair of members is compared in the methods that have both. The methods disagree on it if two put it in opposite orders, each by more than any stated margin, and it's otherwise too close to tell if one is within that margin. Signs are counted likewise. A percentage is null where the mean size is within the margin. Agreement between methods doesn't show that they're right.", "quantities": [{"quantity": "its energy over the compounds into which it could split, in meV per formula unit", "methods_and_checks": ["DFT in VASP at 0 K, in small ordered cells, from structures that the learned potential PET-MAD proposed. Each functional has its own relaxations, but for HSE06, which is on the r²SCAN+rVV10 structures. For such cells it has no check against measurements. A doped cell is one arrangement in one shape of cell, either of which can decide the sign of a change."], "members": [{"member": "La", "note": "As the cell repeats, its added La and Al atoms form endless rows of sites under 4 Å apart. ", "r²SCAN+rVV10": 55.7, "PBEsol": 44.0, "LDA": 55.8, "HSE06": 42.3}, {"member": "Nd", "note": "As the cell repeats, its added Nd and Al atoms form endless rows of sites under 4 Å apart. ", "r²SCAN+rVV10": 49.0, "PBEsol": 36.5, "LDA": 44.5}, {"member": "Y", "note": "As the cell repeats, its added Y and Al atoms form endless rows of sites under 4 Å apart. ", "r²SCAN+rVV10": 45.0, "PBEsol": 37.5, "LDA": 36.4, "HSE06": 44.0}], "agreement": {"margin": 1.5, "all methods": {"on_each_member's_sign": {"agree": 3, "disagree": 0}, "on_each_pair's_order": {"agree": 1, "disagree": 1, "too_close_to_tell": 1}}, "PBEsol against r²SCAN+rVV10": {"on_each_member's_sign": {"agree": 3, "disagree": 0}, "on_each_pair's_order": {"agree": 2, "disagree": 0, "too_close_to_tell": 1}, "mean_difference": -10.6, "mean_absolute_difference_as_percent_of_the_mean_size": 21.2, "mean_absolute_difference_in_changes_between_members_as_percent_of_their_mean_size": 46.7}, "LDA against r²SCAN+rVV10": {"on_each_member's_sign": {"agree": 3, "disagree": 0}, "on_each_pair's_order": {"agree": 3, "disagree": 0}, "mean_difference": -4.33, "mean_absolute_difference_as_percent_of_the_mean_size": 8.8, "mean_absolute_difference_in_changes_between_members_as_percent_of_their_mean_size": 81.3}, "HSE06 against r²SCAN+rVV10": {"on_each_member's_sign": {"agree": 2, "disagree": 0}, "on_each_pair's_order": {"agree": 0, "disagree": 1}, "mean_difference": -7.2, "mean_absolute_difference_as_percent_of_the_mean_size": 14.3, "mean_absolute_difference_in_changes_between_members_as_percent_of_their_mean_size": 115.9}}}]}